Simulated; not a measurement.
{"material": "Fm-3m NdN(100) on I4/m Ba₂CaWO₆(001)", "family": "junctions of semiconductors and insulators", "design": {"substrate": "Ba2CaWO6", "film": "NdN", "fit": 1}, "method": "One abrupt interface between two stoichiometric slabs in vacuum, at 0 K, with the film strained to the substrate. Indices are on the axes of each space group's standard setting. Each crystal was relaxed beforehand in r²SCAN+rVV10 in VASP. The learned potential PET-MAD ranked its faces and endings, and with D3 chose the arrangement, and but for magnetic metals and some other magnets set the film's thinning and inner displacements and each slab's far face, which DFT holds as they are. r²SCAN+rVV10 in our DFT code (PAW, 480 eV, dipole correction) relaxed up to 6 Å on each side of the interface, and the same atoms of each slab alone, for up to three pairs of endings. The values are those of the pair with the highest work of separation less the cost of its two cuts, which is the potential's less what the bare slabs gain in DFT. Band edges are those of the unstrained bulk crystals in HSE06, plus any spin–orbit shift from r²SCAN in VASP, lined up by the atoms' potentials in each slab's middle, and followed to the interface along any field there.", "check_against_measurements": {"summary": "The valence offsets were compared with published measurements on 103 pairs, whatever face was measured, and the conduction offsets on 40, many of them derived from measured gaps. They were 0.91 and 0.93 eV off (root mean square). Half of the valence offsets were within 0.38 eV, but 19 missed by over 1 eV, and the worst by 3.9 eV. Sorted afterwards, those with a face that is said to be made neutral by a partly filled plane, or with a warning of a field, did no better than predicting no change, and those with a gap of over 6 eV were about 1.2 eV off. The work and the dipole are unchecked. About a fifth of the library was added after this comparison: most of its magnets, ordered alloys and semimetals, every crystal of over 24 atoms, and those with Pr, Nd or a noble gas.", "properties": {"valence offset": {"bar": "missed, with a mean error in a change of 0.92 eV, against a bar of 0.35 and 1.76 for predicting no change", "least_change_taken_as_resolved": "0.95 eV"}, "conduction offset": {"bar": "missed, with a mean error in a change of 0.70 eV, against a bar of 0.35 and 1.42 for predicting no change", "least_change_taken_as_resolved": "0.95 eV"}}}, "known_limit": "Our DFT code often warns that a k-mesh, which is shifted off Γ, lacks the crystal's symmetry. For 107 bulk crystals with that warning, the HSE06 gaps were within 0.1 eV of VASP's. Its effect on the slabs is untested.", "warnings": ["The 4f electrons of Nd are held in the core, as for a trivalent atom, by pslibrary's PAW files with an added f projector that was set by agreement with VASP.", "In real NdN, 4f levels can lie inside this gap, which may then be narrower, and neither code has them.", "Nothing tests how far the two crystals would react in time, or whether this interface could be grown. Other faces, endings or oxygen contents can give very different values."], "substrate": {"formula": "Ba2CaWO6", "space_group": "I4/m", "lattice_lengths_A": [5.925, 5.925, 8.382], "face": "(001)", "cells_in_the_ending": 1, "outer_planes_before_relaxing": "CaWO₄, Ba₂O at 2.0 Å, O at 2.3 Å", "on_the_relaxed_bare_face": "each element's outermost atom lies at a depth of 0.0 Å for Ca, 0.2 Å for O, 0.4 Å for W and 2.2 Å for Ba", "hse06_gap_eV": 4.25, "r2scan_rvv10_gap_without_spin_orbit_coupling_eV": 3.27, "spin_orbit_coupling_included": true, "bare_ionisation_energy_eV": 6.33, "bare_electron_affinity_eV": 2.08}, "film": {"formula": "NdN", "space_group": "Fm-3m", "lattice_lengths_A": [5.144, 5.144, 5.144], "face": "(100)", "cells_in_the_ending": 1, "outer_planes_before_relaxing": "NdN, NdN at 2.6 Å", "on_the_relaxed_bare_face": "each element's outermost atom lies at a depth of 0.0 Å for Nd and 0.1 Å for N", "note": "The lattice lengths are the unstrained crystal's, and the bare levels the strained film's.", "hse06_gap_eV": 0.5, "r2scan_rvv10_gap_without_spin_orbit_coupling_eV": 0.09, "spin_orbit_coupling_included": true, "bare_ionisation_energy_eV": 3.95, "bare_electron_affinity_eV": 3.46}, "fit": "5 cells of NdN(100) on 2 of Ba₂CaWO₆(001), with [031] along [110], in 70.2 Å² and 190 atoms; the film is strained by +3.0% and +3.0% in the plane and −1.4% along its normal", "values": {"valence_offset_eV": 1.59, "conduction_offset_eV": -2.16, "work_of_separation_J_per_m2": 1.24, "shortest_distance_across_A": 1.99, "interface_dipole_eV": -0.78, "alignment": "straddling (type I), with the lower conduction edge in NdN and the higher valence edge in NdN"}, "standard_errors": {}, "definitions": {"valence_offset_eV": "The film's valence edge less the substrate's.", "conduction_offset_eV": "The film's conduction edge less the substrate's.", "work_of_separation_J_per_m2": "The energy to part the interface into two relaxed slabs, with the film still strained.", "shortest_distance_across_A": "The shortest distance between an atom of the substrate and one of the film.", "interface_dipole_eV": "How far joining raises the film's levels against the substrate's, from where a common vacuum level puts them."}, "search": ["the learned potential PET-MAD, with D3's dispersion, relaxed 32 placings of 2 pairs of endings, and has a work of separation of 1.33 J/m² for this one", "Ba₂CaWO₆ ends, before relaxing and in one cell of its face, in CaWO₄, Ba₂O at 2.0 Å, O at 2.3 Å", "NdN ends, before relaxing and in one cell of its face, in NdN, NdN at 2.6 Å", "the potential has no spin, and was given La in place of Nd"], "other_endings": ["in the same DFT with Ba₂CaWO₆ ending in Ba₂O, O at 0.3 Å, CaWO₄ at 2.3 Å, which ranks 0.49 J/m² behind: valence offset +2.54 eV, conduction offset −1.21 eV, dipole +1.23 eV and work of separation 0.76 J/m², with a bare ionisation energy of 5.27 eV for Ba₂CaWO₆ and Nd–O nearest across (its joined cell's furthest atom, of O, moved 0.59 Å)"], "bonding": "shortest distance across 1.99 Å (N–W, the film's atom first); contacts within 1.17 times their covalent radii and 0.7 Å of both atoms' shortest: N–W 2.8 per nm² at 1.99–2.02 Å, Nd–O 8.5 per nm² at 2.34–2.49 Å, N–Ca 2.8 per nm² at 2.64 Å, Nd–Ca 2.8 per nm² at 3.08–3.11 Å", "structure": {"cell_A": [[5.925, 5.925, 0.0], [-5.925, 5.925, 0.0], [0.0, 0.0, 56.0]], "symbols": "O Ba Ba O Ca W O O O O O Ba Ba O Ca W O O O O O Ba Ba O Ca W O O O O O Ba Ba O Ca W O O O O O Ba Ba O Ca W O O O O O Ba Ba O Ca W O O O O O Ba Ba O Ca W O O O O O Ba Ba O Ca W O O O O O Ba Ba O Ca W O O O O O Ba Ba O Ca W O O O O Nd N Nd N Nd N Nd N Nd N Nd N Nd N Nd N Nd N Nd N Nd N Nd N Nd N Nd N Nd N Nd N Nd N Nd N Nd N Nd N Nd N Nd N Nd N Nd N Nd N Nd N Nd N Nd N Nd N Nd N Nd N Nd N Nd N Nd N Nd N Nd N Nd N Nd N Nd N Nd N Nd N Nd N Nd N Nd N Nd N", "substrate_atoms": 100, "positions_from_the_learned_potential_A": [[0.26, 11.51, 7.0], [-3.17, 5.88, 7.3], [-0.04, 3.11, 7.29], [2.94, 3.07, 7.35], [5.88, 5.93, 9.23], [2.94, 2.95, 9.27], [-1.44, 10.04, 9.33], [1.4, 1.8, 9.22], [1.78, 4.49, 9.39], [-1.84, 7.34, 9.2], [-2.97, 8.79, 11.2], [0.01, 2.97, 11.41], [-2.96, 5.93, 11.42], [-0.01, 0.01, 11.56], [-2.96, 8.89, 13.48], [0.0, 0.0, 13.48], [-4.53, 7.24, 13.48], [4.53, 4.61, 13.48], [-1.32, 7.32, 13.48], [1.32, 4.53, 13.48], [0.0, 0.0, 15.4], [-2.96, 5.92, 15.57], [0.0, 2.96, 15.57], [2.96, 2.96, 15.75], [0.0, 0.0, 17.67], [2.96, 2.96, 17.67], [-1.57, 10.21, 17.67], [1.57, 1.64, 17.67], [1.64, 4.36, 17.67], [-1.64, 7.49, 17.67], [2.96, 2.96, 19.59], [0.0, 2.96, 19.76], [-2.96, 5.92, 19.76], [0.0, 0.0, 19.94], [2.93, 2.96, 21.87], [0.02, 11.82, 21.84], [-4.56, 7.25, 21.88], [-1.36, 10.47, 21.85], [-1.36, 7.34, 21.77], [1.33, 4.6, 21.91], [0.09, 11.66, 23.77], [-2.96, 5.92, 24.07], [0.01, 2.96, 23.9], [2.86, 2.89, 24.15], [-0.01, 11.49, 25.98], [2.62, 3.08, 26.1], [3.9, 4.6, 26.08], [-4.4, 7.43, 26.07], [1.33, 4.41, 25.76], [-1.66, 7.89, 26.26], [0.26, 5.59, 7.0], [2.76, 5.88, 7.3], [-0.04, 9.03, 7.29], [-2.98, 3.07, 7.35], [-0.04, 5.93, 9.23], [2.94, 8.88, 9.27], [-1.44, 4.11, 9.33], [1.4, 7.72, 9.22], [-4.14, 4.49, 9.39], [4.09, 7.34, 9.2], [2.96, 8.79, 11.2], [0.01, 8.89, 11.41], [2.97, 5.93, 11.42], [-0.01, 5.94, 11.56], [-2.96, 2.96, 13.48], [0.0, 5.92, 13.48], [1.4, 7.24, 13.48], [-1.4, 4.61, 13.48], [-1.32, 1.4, 13.48], [1.32, 10.45, 13.48], [0.0, 5.92, 15.4], [2.96, 5.92, 15.57], [0.0, 8.89, 15.57], [-2.96, 2.96, 15.75], [0.0, 5.92, 17.67], [-2.96, 2.96, 17.67], [-1.57, 4.28, 17.67], [1.57, 7.57, 17.67], [-4.28, 4.36, 17.67], [4.28, 7.49, 17.67], [-2.96, 2.96, 19.59], [0.0, 8.89, 19.76], [2.96, 5.92, 19.76], [0.0, 5.92, 19.94], [-2.94, 2.96, 21.88], [-0.03, 5.96, 21.84], [1.36, 7.3, 21.86], [-1.37, 4.61, 21.88], [4.59, 7.25, 21.9], [1.36, 10.44, 21.79], [-0.11, 6.13, 23.77], [2.96, 5.93, 23.91], [-0.04, 8.89, 23.8], [-2.82, 3.01, 24.18], [0.03, 6.28, 25.99], [-2.58, 2.85, 26.12], [-1.49, 4.42, 26.09], [2.04, 7.27, 26.11], [1.7, 9.92, 26.27], [-1.3, 1.52, 25.81], [1.77, 9.45, 49.0], [-0.61, 10.63, 48.9], [-0.6, 10.64, 46.48], [1.77, 9.44, 46.57], [1.77, 9.45, 43.86], [-0.6, 10.63, 43.86], [-0.6, 10.63, 41.33], [1.77, 9.45, 41.33], [1.77, 9.45, 38.79], [-0.6, 10.63, 38.79], [-0.6, 10.63, 36.26], [1.77, 9.45, 36.26], [1.77, 9.45, 33.72], [-0.6, 10.63, 33.72], [-0.69, 10.72, 31.08], [1.8, 9.41, 31.13], [1.48, 9.53, 28.59], [-0.42, 11.08, 28.63], [0.59, 1.16, 49.0], [-1.79, 2.34, 48.9], [-1.79, 2.34, 46.48], [0.59, 1.15, 46.57], [0.58, 1.15, 43.86], [-1.79, 2.34, 43.86], [-1.79, 2.34, 41.33], [0.58, 1.15, 41.33], [0.58, 1.15, 38.79], [-1.79, 2.34, 38.79], [-1.79, 2.34, 36.26], [0.58, 1.15, 36.26], [0.58, 1.15, 33.72], [-1.79, 2.34, 33.72], [-1.82, 2.32, 31.14], [0.61, 1.31, 31.1], [0.88, 1.22, 28.5], [-2.29, 2.63, 28.08], [-1.78, 8.26, 49.0], [1.76, 3.52, 48.9], [1.77, 3.53, 46.48], [-1.78, 8.26, 46.57], [-1.79, 8.26, 43.86], [1.77, 3.52, 43.86], [1.77, 3.52, 41.33], [-1.79, 8.26, 41.33], [-1.79, 8.26, 38.79], [1.77, 3.52, 38.79], [1.77, 3.52, 36.26], [-1.79, 8.26, 36.26], [-1.79, 8.26, 33.72], [1.77, 3.52, 33.72], [1.8, 3.53, 31.16], [-1.81, 8.37, 31.16], [-1.58, 8.08, 28.64], [2.29, 3.31, 28.04], [2.96, 5.89, 49.0], [0.58, 7.08, 48.9], [0.58, 7.08, 46.48], [2.96, 5.89, 46.57], [2.95, 5.89, 43.86], [0.58, 7.08, 43.86], [0.58, 7.08, 41.33], [2.95, 5.89, 41.33], [2.95, 5.89, 38.79], [0.58, 7.08, 38.79], [0.58, 7.08, 36.26], [2.95, 5.89, 36.26], [2.95, 5.89, 33.72], [0.58, 7.08, 33.72], [0.67, 6.97, 31.09], [2.96, 5.92, 31.2], [2.97, 5.9, 27.88], [0.44, 6.68, 28.63], [-0.6, 4.71, 49.0], [-2.98, 5.89, 48.9], [-2.97, 5.9, 46.48], [-0.6, 4.7, 46.57], [-0.6, 4.71, 43.86], [-2.97, 5.89, 43.86], [-2.97, 5.89, 41.33], [-0.6, 4.71, 41.33], [-0.6, 4.71, 38.79], [-2.97, 5.89, 38.79], [-2.97, 5.89, 36.26], [-0.6, 4.71, 36.26], [-0.6, 4.71, 33.72], [-2.97, 5.89, 33.72], [-3.0, 5.85, 31.22], [-0.63, 4.6, 31.1], [-0.88, 4.65, 28.52], [-2.94, 5.95, 28.85]], "relaxed_positions_A": [[0.26, 11.51, 7.0], [-3.17, 5.88, 7.3], [-0.04, 3.11, 7.29], [2.94, 3.07, 7.35], [5.88, 5.93, 9.23], [2.94, 2.95, 9.27], [-1.44, 10.04, 9.33], [1.4, 1.8, 9.22], [1.78, 4.49, 9.39], [-1.84, 7.34, 9.2], [-2.97, 8.79, 11.2], [0.01, 2.97, 11.41], [-2.96, 5.93, 11.42], [-0.01, 0.01, 11.56], [-2.96, 8.89, 13.48], [0.0, 0.0, 13.48], [-4.53, 7.24, 13.48], [4.53, 4.61, 13.48], [-1.32, 7.32, 13.48], [1.32, 4.53, 13.48], [0.0, 0.0, 15.4], [-2.96, 5.92, 15.57], [0.0, 2.96, 15.57], [2.96, 2.96, 15.75], [0.0, 0.0, 17.67], [2.96, 2.96, 17.67], [-1.57, 10.21, 17.67], [1.57, 1.64, 17.67], [1.64, 4.36, 17.67], [-1.64, 7.49, 17.67], [2.96, 2.96, 19.59], [0.0, 2.96, 19.76], [-2.96, 5.92, 19.76], [0.0, 0.0, 19.94], [2.93, 2.97, 21.89], [0.03, 11.82, 21.84], [-4.56, 7.25, 21.87], [-1.36, 10.46, 21.85], [-1.37, 7.34, 21.76], [1.33, 4.61, 21.9], [0.1, 11.65, 23.77], [-2.96, 5.93, 24.12], [0.02, 2.95, 23.89], [2.85, 2.93, 24.16], [-0.02, 11.46, 25.99], [2.6, 3.11, 26.12], [3.86, 4.64, 26.1], [-4.38, 7.43, 26.08], [1.29, 4.4, 25.74], [-1.65, 7.94, 26.23], [0.26, 5.59, 7.0], [2.76, 5.88, 7.3], [-0.04, 9.03, 7.29], [-2.98, 3.07, 7.35], [-0.04, 5.93, 9.23], [2.94, 8.88, 9.27], [-1.44, 4.11, 9.33], [1.4, 7.72, 9.22], [-4.14, 4.49, 9.39], [4.09, 7.34, 9.2], [2.96, 8.79, 11.2], [0.01, 8.89, 11.41], [2.97, 5.93, 11.42], [-0.01, 5.94, 11.56], [-2.96, 2.96, 13.48], [0.0, 5.92, 13.48], [1.4, 7.24, 13.48], [-1.4, 4.61, 13.48], [-1.32, 1.4, 13.48], [1.32, 10.45, 13.48], [0.0, 5.92, 15.4], [2.96, 5.92, 15.57], [0.0, 8.89, 15.57], [-2.96, 2.96, 15.75], [0.0, 5.92, 17.67], [-2.96, 2.96, 17.67], [-1.57, 4.28, 17.67], [1.57, 7.57, 17.67], [-4.28, 4.36, 17.67], [4.28, 7.49, 17.67], [-2.96, 2.96, 19.59], [0.0, 8.89, 19.76], [2.96, 5.92, 19.76], [0.0, 5.92, 19.94], [-2.93, 2.96, 21.9], [-0.03, 5.96, 21.85], [1.35, 7.32, 21.85], [-1.37, 4.6, 21.88], [4.59, 7.24, 21.9], [1.36, 10.44, 21.77], [-0.11, 6.15, 23.77], [2.96, 5.93, 23.91], [-0.05, 8.89, 23.79], [-2.79, 2.97, 24.18], [0.06, 6.31, 26.0], [-2.56, 2.82, 26.13], [-1.5, 4.41, 26.1], [2.09, 7.23, 26.13], [1.71, 9.87, 26.23], [-1.25, 1.53, 25.82], [1.77, 9.45, 48.81], [-0.6, 10.63, 48.71], [-0.6, 10.64, 46.29], [1.78, 9.44, 46.38], [1.77, 9.45, 43.67], [-0.6, 10.63, 43.67], [-0.6, 10.63, 41.14], [1.77, 9.45, 41.14], [1.77, 9.45, 38.6], [-0.6, 10.63, 38.6], [-0.6, 10.63, 36.07], [1.77, 9.45, 36.07], [1.77, 9.45, 33.53], [-0.6, 10.63, 33.53], [-0.74, 10.71, 30.96], [1.83, 9.41, 31.03], [1.53, 9.59, 28.56], [-0.4, 11.06, 28.57], [0.59, 1.16, 48.81], [-1.79, 2.34, 48.71], [-1.78, 2.34, 46.29], [0.59, 1.15, 46.38], [0.59, 1.15, 43.67], [-1.78, 2.34, 43.67], [-1.78, 2.34, 41.14], [0.59, 1.15, 41.14], [0.59, 1.15, 38.6], [-1.78, 2.34, 38.6], [-1.78, 2.34, 36.07], [0.59, 1.15, 36.07], [0.59, 1.15, 33.53], [-1.78, 2.34, 33.53], [-1.81, 2.35, 31.0], [0.64, 1.31, 30.98], [0.89, 1.21, 28.46], [-2.26, 2.61, 28.11], [-1.78, 8.27, 48.81], [1.77, 3.52, 48.71], [1.77, 3.53, 46.29], [-1.78, 8.26, 46.38], [-1.78, 8.26, 43.67], [1.77, 3.52, 43.67], [1.77, 3.52, 41.14], [-1.78, 8.26, 41.14], [-1.78, 8.26, 38.6], [1.77, 3.52, 38.6], [1.77, 3.52, 36.07], [-1.78, 8.26, 36.07], [-1.78, 8.26, 33.53], [1.77, 3.52, 33.53], [1.8, 3.51, 31.02], [-1.81, 8.39, 31.04], [-1.62, 8.02, 28.6], [2.26, 3.33, 28.08], [2.96, 5.9, 48.81], [0.58, 7.08, 48.71], [0.59, 7.08, 46.29], [2.96, 5.89, 46.38], [2.96, 5.89, 43.67], [0.59, 7.08, 43.67], [0.59, 7.08, 41.14], [2.96, 5.89, 41.14], [2.96, 5.89, 38.6], [0.59, 7.08, 38.6], [0.59, 7.08, 36.07], [2.96, 5.89, 36.07], [2.96, 5.89, 33.53], [0.59, 7.08, 33.53], [0.72, 6.98, 30.97], [2.96, 5.92, 31.04], [2.99, 5.91, 27.92], [0.41, 6.72, 28.58], [-0.6, 4.71, 48.81], [-2.97, 5.89, 48.71], [-2.97, 5.9, 46.29], [-0.59, 4.7, 46.38], [-0.6, 4.71, 43.67], [-2.97, 5.89, 43.67], [-2.97, 5.89, 41.14], [-0.6, 4.71, 41.14], [-0.6, 4.71, 38.6], [-2.97, 5.89, 38.6], [-2.97, 5.89, 36.07], [-0.6, 4.71, 36.07], [-0.6, 4.71, 33.53], [-2.97, 5.89, 33.53], [-3.01, 5.84, 31.1], [-0.64, 4.59, 30.99], [-0.89, 4.67, 28.47], [-2.95, 5.93, 28.75]], "largest_force_eV_per_A": 0.023}, "run_times": ["structure search with the learned potential PET-MAD and D3 (190 atoms): 518 s on 16 vCPUs (AMD EPYC).", "r²SCAN+rVV10 potentials and edges of a bulk crystal in our DFT code, 2 runs (2 to 10 atoms): 6 to 16 s each on 16 vCPUs (Intel Xeon).", "HSE06 band edges of a bulk crystal in our DFT code (10 atoms): 11 s on 16 vCPUs (AMD EPYC).", "HSE06 band edges of a bulk crystal in our DFT code (2 atoms): 11 s on 16 vCPUs (Intel Xeon).", "r²SCAN+rVV10 relaxation of a slab in our DFT code, 5 runs (90 to 190 atoms): 62 to 838 s each on 16 vCPUs (Intel Xeon).", "r²SCAN+rVV10 single point of a slab in our DFT code, 2 runs (190 atoms): 288 to 362 s each on 60 vCPUs (Intel Xeon).", "r²SCAN+rVV10 single point of a slab in our DFT code, 3 runs (90 to 100 atoms): 129 to 229 s each on 16 vCPUs (Intel Xeon)."]}